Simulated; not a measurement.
{"formula": "In8IrO8", "space_group": "Fm-3m", "property": "band gap", "method": {"name": "HSE06, without phonons or spin–orbit coupling", "program": "dft", "known_error": "In our tests HSE06 and r²SCAN disagreed on which magnets are half-metals, as on Co₂MnSi and Co₂FeSi, and we have no test of one spin's gap against measurement."}, "notes": ["HSE06 exaggerates a metal's splitting of the spins, and can make a half-metal of one that really has no such gap, or no moments.", "The calculation keeps the crystal's symmetry, so it could miss a gap that needs orbitals or charges to order, or atoms to pair.", "The remaining notes are on the crystal's structure and ground state.", "Without a U, r²SCAN can turn an insulating oxide or halide with moments into a metal.", "r²SCAN can give a metal moments that are too large, or that the real one lacks, and can choose the wrong order."], "values": {"band_gap_eV": 0.0, "gap_of_one_spin_eV": 1.95}, "structure": {"cell": {"a": 10.26}, "sites": [["In", "8c", 0.25, 0.25, 0.25], ["In", "24e", 0.2557, 0, 0], ["Ir", "4a", 0, 0, 0], ["O", "32f", 0.3662, 0.3662, 0.3662]], "relaxed_in": "r²SCAN", "starting_structure": "a guess, made by putting other elements into another crystal's structure, and relaxing or resizing it with learned potentials"}, "ground_state": {"method": "r²SCAN", "program": "dft", "energy_above_hull_meV_per_atom": 47, "band_gap_eV": 0.0, "band_gap_with_spin_orbit_eV": 0.0, "magnetic_order": "ferromagnetic", "kind_of_order_is_decided_in_this_method": false}, "notes_on_the_results": {"notes": ["It is a half-metal in HSE06: the majority spin has a gap of 1.95 eV, with the Fermi level about 0.4 eV above the gap's lower edge.", "In r²SCAN it is a half-metal too.", "The remaining notes are on the crystal's structure and ground state.", "The ground state's Fermi level lies less than 0.1 eV below a gap of about 1.0 eV, with 1 hole between them for every 17 atoms."]}, "run_times": {"this_property": ["HSE06 single point with band energies (17 atoms, 4×4×4 k-mesh, bands at 3 k-points, spin-polarised): 2.9 min on 16 vCPUs (AMD EPYC).", "PBEsol+U single point (17 atoms, 2×2×2 k-mesh, spin-polarised): 7 s on 4 vCPUs (AMD EPYC).", "HSE06 single point (17 atoms, 4×4×4 k-mesh, spin-polarised): 60 s on 16 vCPUs (AMD EPYC).", "Together these used 62 vCPU-minutes."]}}